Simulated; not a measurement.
{"material": "Cmcm BaPd(111) on Pbcn MgNb₂O₆(100)", "family": "metals on semiconductors and insulators", "design": {"substrate": "MgNb2O6", "film": "BaPd", "fit": 1}, "method": "One abrupt interface between two stoichiometric slabs in vacuum, at 0 K, with the film strained to the substrate. Indices are on the axes of each space group's standard setting. Each crystal was relaxed beforehand in r²SCAN+rVV10 in VASP. The learned potential PET-MAD ranked its faces and endings, and with D3 chose the arrangement, and but for magnetic metals and some other magnets set the film's thinning and inner displacements and each slab's far face, which DFT holds as they are. r²SCAN+rVV10 in our DFT code (PAW, 480 eV, dipole correction) relaxed up to 6 Å on each side of the interface, and the same atoms of each slab alone, for up to three pairs of endings. The values are those of the pair with the highest work of separation less the cost of its two cuts, which is the potential's less what the bare slabs gain in DFT. Band edges are those of the unstrained bulk crystals in HSE06, plus any spin–orbit shift from r²SCAN in VASP, lined up by the atoms' potentials in each slab's middle, and followed to the interface along any field there.", "check_against_measurements": {"summary": "The barriers were compared with published measurements on 249 pairs, whatever face was measured and with a pair's two barriers related by its measured gap, and were 0.45 eV off for electrons and 0.53 for holes (root mean square), with the largest misses on wide gaps. Their differences between two substrates under one metal beat predicting none, though for electrons only narrowly without the gaps of over 5 eV, but those between two metals on one substrate didn't: they were 0.44 eV off against 0.38, though 70% of those measured at 0.2 eV or more had the right sign. The works were compared with those of 62 pairs, mostly from liquid drops on ceramics or glass and then raised by 28% (the median by which the solid metals' calculated surface energies exceed their liquids' measured surface tensions), and were 0.76 J/m² too high on average, most of all on nitrides, SiC and diamond, and their differences were worse than predicting none (1.04 against 0.54 J/m²). The dipole is unchecked. Where two metals' barriers were calculated to differ by 0.65 eV or more, the measured difference was typically a third of that, so a ranking of metals is the calculation's, and may not hold in real contacts. The 25 electron barriers that were calculated at 0.6 eV or less, with 1.5 eV or more for holes, were 0.5 eV too low on average. About a fifth of the library was added after this comparison: most of its magnets, ordered alloys and semimetals, every crystal of over 24 atoms, and those with Pr, Nd or a noble gas. Eleven electron barriers with those metals, seven of them Cr's, were then 0.77 eV off, or 0.43 without Cr on BN, which was 2.2 eV too low. Three more were stopped unfinished.", "properties": {"electron barrier": {"bar": "missed, with an error in a change of substrate of 0.63 eV, against a bar of 0.40 and 1.31 for predicting no change", "least_change_taken_as_resolved": "0.65 eV"}, "hole barrier": {"bar": "missed, with an error in a change of substrate of 0.80 eV, against a bar of 0.40 and 1.71 for predicting no change", "least_change_taken_as_resolved": "0.8 eV"}}, "failed": {"a barrier's change between two metals on one substrate": "an error of 0.44 eV, against a bar of 0.40 and 0.38 for predicting no change", "work of separation": "an error in a change of 1.04 J/m², against a bar of 0.45 and 0.54 for predicting no change"}}, "known_limit": "Against measurements of liquid metals on crystals with a gap, this method's works of separation did worse than predicting no change. They are those of ideal, clean faces, and can be many times the measured ones, above all on diamond, SiC and nitrides.", "warnings": ["Only those faces of MgNb₂O₆ that have small cells were tried, so it may have one of lower energy.", "Nothing tests how far the two crystals would react in time, or whether this interface could be grown. Other faces, endings or oxygen contents can give very different values."], "caution": "Some of these results are doubtful; see the notes after them.", "substrate": {"formula": "MgNb2O6", "space_group": "Pbcn", "lattice_lengths_A": [14.157, 5.684, 5.014], "face": "(100)", "cells_in_the_ending": 1, "outer_planes_before_relaxing": "Mg, O₄ at 1.2 Å, Nb₂ at 2.3 Å (the cut goes through a plane of Mg₂, and leaves it partly filled, with Mg)", "on_the_relaxed_bare_face": "each element's outermost atom lies at a depth of 0.0 Å for Mg, 0.4 Å for O and 1.5 Å for Nb", "hse06_gap_eV": 5.18, "r2scan_rvv10_gap_without_spin_orbit_coupling_eV": 4.09, "spin_orbit_coupling_included": true, "bare_ionisation_energy_eV": 6.73, "bare_electron_affinity_eV": 1.55}, "film": {"formula": "BaPd", "space_group": "Cmcm", "lattice_lengths_A": [4.395, 11.812, 4.611], "face": "(111)", "cells_in_the_ending": 1, "outer_planes_before_relaxing": "BaPd, BaPd at 1.0 Å", "on_the_relaxed_bare_face": "each element's outermost atom lies at a depth of 0.0 Å for Ba and 1.1 Å for Pd", "note": "The lattice lengths are the unstrained crystal's, and the bare levels the strained film's.", "bare_work_function_eV": 2.08}, "fit": "3 cells of BaPd(111) on 4 of MgNb₂O₆(100), with [3-1-2] along [001], in 114.0 Å² and 264 atoms; the film is strained by +0.6% and −3.0% in the plane and +1.5% along its normal", "values": {"electron_barrier_eV": 0.45, "hole_barrier_eV": 4.73, "work_of_separation_J_per_m2": 1.7, "shortest_distance_across_A": 2.53, "interface_dipole_eV": 0.08}, "standard_errors": {}, "definitions": {"electron_barrier_eV": "The substrate's conduction edge less the Fermi level.", "hole_barrier_eV": "The Fermi level less the substrate's valence edge.", "work_of_separation_J_per_m2": "The energy to part the interface into two relaxed slabs, with the film still strained.", "shortest_distance_across_A": "The shortest distance between an atom of the substrate and one of the film.", "interface_dipole_eV": "How far joining raises the film's levels against the substrate's, from where a common vacuum level puts them."}, "search": ["the learned potential PET-MAD, with D3's dispersion, relaxed 32 placings, and has a work of separation of 1.92 J/m² for this one", "MgNb₂O₆ ends, before relaxing and in one cell of its face, in Mg, O₄ at 1.2 Å, Nb₂ at 2.3 Å (the cut goes through a plane of Mg₂, and leaves it partly filled, with Mg)", "BaPd ends, before relaxing and in one cell of its face, in BaPd, BaPd at 1.0 Å"], "other_endings": [], "bonding": "shortest distance across 2.53 Å (Ba–O, the film's atom first); contacts within 1.17 times their covalent radii and 0.7 Å of both atoms' shortest: Ba–O 13.2 per nm² at 2.53–3.16 Å, Pd–Mg 4.4 per nm² at 2.59–3.07 Å, Ba–Mg 1.8 per nm² at 3.17–3.21 Å", "structure": {"cell_A": [[-10.029, 0.0, 0.0], [-5.014, -11.369, 0.0], [0.0, 0.0, 46.08]], "symbols": "Mg O O O O Nb Nb O O O O Nb Nb O O O O Mg Mg O O O O Nb Nb O O O O Nb Nb O O O O Mg Mg O O O O Nb Nb O O O O Nb Nb O O O O Mg Mg O O O O Nb Nb O O O O Nb Nb O O O O Mg Mg O O O O Nb Nb O O O O Nb Nb O O O O Mg Mg O O O O Nb Nb O O O O Nb Nb O O O O Mg Mg O O O O Nb Nb O O O O Nb Nb O O O O Mg Mg O O O O Nb Nb O O O O Nb Nb O O O O Mg Mg O O O O Nb Nb O O O O Nb Nb O O O O Mg Mg O O O O Nb Nb O O O O Nb Nb O O O O Mg Mg O O O O Nb Nb O O O O Nb Nb O O O O Mg Mg O O O O Nb Nb O O O O Nb Nb O O O O Mg Pd Ba Ba Pd Pd Ba Ba Pd Pd Ba Ba Pd Pd Ba Ba Pd Pd Ba Ba Pd Pd Ba Ba Pd Pd Ba Ba Pd Pd Ba Ba Pd Pd Ba Ba Pd Pd Ba Ba Pd Pd Ba Ba Pd Pd Ba Ba Pd", "substrate_atoms": 216, "positions_from_the_learned_potential_A": [[-6.03, -1.54, 7.12], [-6.83, -3.25, 7.46], [-9.36, -2.26, 7.64], [-9.98, -5.38, 7.68], [-7.37, -0.36, 7.74], [-6.32, -4.49, 8.63], [-8.81, -1.03, 8.8], [-7.97, -4.88, 9.86], [-5.46, -0.72, 9.94], [-5.41, -3.53, 10.08], [-7.9, -2.12, 10.12], [-8.8, -3.88, 11.31], [-6.28, -1.8, 11.32], [-7.16, -3.44, 12.22], [-9.67, -2.24, 12.22], [-9.59, -5.04, 12.45], [-7.08, -0.64, 12.45], [-6.27, -4.75, 13.57], [-8.78, -0.94, 13.57], [-5.46, -0.64, 14.69], [-7.96, -5.04, 14.69], [-7.88, -2.24, 14.91], [-5.37, -3.44, 14.91], [-6.26, -1.79, 15.82], [-8.77, -3.89, 15.82], [-9.63, -2.14, 17.02], [-7.12, -3.54, 17.02], [-7.12, -0.7, 17.19], [-9.63, -4.98, 17.19], [-8.77, -1.05, 18.39], [-6.26, -4.64, 18.39], [-5.37, -0.6, 19.3], [-7.88, -5.08, 19.3], [-7.96, -2.2, 19.53], [-5.46, -3.49, 19.53], [-8.78, -3.78, 20.65], [-6.27, -1.9, 20.65], [-7.08, -3.49, 21.77], [-9.59, -2.2, 21.77], [-9.67, -5.08, 21.99], [-7.16, -0.6, 21.99], [-6.29, -4.62, 22.9], [-8.8, -1.05, 22.89], [-7.89, -5.0, 24.14], [-5.39, -0.7, 24.15], [-5.43, -3.57, 24.35], [-7.92, -2.15, 24.3], [-8.74, -3.97, 25.56], [-6.3, -1.82, 25.43], [-7.21, -3.4, 26.47], [-9.72, -2.39, 26.45], [-9.38, -5.22, 26.69], [-6.99, -0.77, 26.77], [-8.82, -0.99, 27.49], [-1.02, -1.54, 7.12], [-1.82, -3.25, 7.46], [-4.35, -2.26, 7.64], [-4.96, -5.38, 7.68], [-2.35, -0.36, 7.74], [-11.34, -4.49, 8.63], [-3.79, -1.03, 8.8], [-2.96, -4.88, 9.86], [-0.44, -0.72, 9.94], [-10.43, -3.53, 10.08], [-2.89, -2.12, 10.12], [-3.78, -3.88, 11.31], [-1.26, -1.8, 11.32], [-2.15, -3.44, 12.22], [-4.65, -2.24, 12.22], [-4.57, -5.04, 12.45], [-2.07, -0.64, 12.45], [-11.28, -4.75, 13.57], [-3.76, -0.94, 13.57], [-0.44, -0.64, 14.69], [-2.95, -5.04, 14.69], [-2.87, -2.24, 14.91], [-10.39, -3.44, 14.91], [-1.24, -1.79, 15.82], [-3.75, -3.89, 15.82], [-4.61, -2.14, 17.02], [-2.1, -3.54, 17.02], [-2.1, -0.7, 17.19], [-4.61, -4.98, 17.19], [-3.75, -1.05, 18.39], [-11.27, -4.64, 18.39], [-0.36, -0.6, 19.3], [-2.87, -5.08, 19.3], [-2.95, -2.2, 19.53], [-10.47, -3.49, 19.53], [-3.76, -3.78, 20.65], [-1.25, -1.9, 20.65], [-2.07, -3.49, 21.77], [-4.57, -2.2, 21.77], [-4.65, -5.08, 21.99], [-2.15, -0.6, 21.99], [-11.3, -4.61, 22.92], [-3.77, -1.06, 22.9], [-2.9, -4.98, 24.16], [-0.38, -0.71, 24.14], [-10.44, -3.57, 24.33], [-2.92, -2.12, 24.32], [-3.81, -4.0, 25.59], [-1.28, -1.82, 25.47], [-2.24, -3.37, 26.44], [-4.73, -2.36, 26.5], [-4.32, -5.23, 26.82], [-1.84, -0.72, 26.82], [-3.62, -1.02, 27.48], [-6.03, -7.23, 7.12], [-6.83, -8.94, 7.46], [-9.36, -7.94, 7.64], [-9.98, -11.06, 7.68], [-7.37, -6.05, 7.74], [-6.32, -10.18, 8.63], [-8.81, -6.71, 8.8], [-7.97, -10.56, 9.86], [-5.46, -6.41, 9.94], [-5.41, -9.22, 10.08], [-7.9, -7.81, 10.12], [-8.8, -9.56, 11.31], [-6.28, -7.48, 11.32], [-7.16, -9.13, 12.22], [-9.67, -7.93, 12.22], [-9.59, -10.72, 12.45], [-7.08, -6.33, 12.45], [-6.27, -10.43, 13.57], [-8.78, -6.62, 13.57], [-5.46, -6.33, 14.69], [-7.96, -10.72, 14.69], [-7.88, -7.93, 14.91], [-5.37, -9.13, 14.91], [-6.26, -7.48, 15.82], [-8.77, -9.57, 15.82], [-9.63, -7.82, 17.02], [-7.12, -9.23, 17.02], [-7.12, -6.39, 17.19], [-9.63, -10.67, 17.19], [-8.77, -6.73, 18.39], [-6.26, -10.32, 18.39], [-5.37, -6.28, 19.3], [-7.88, -10.77, 19.3], [-7.96, -7.88, 19.53], [-5.46, -9.17, 19.53], [-8.78, -9.46, 20.65], [-6.27, -7.59, 20.65], [-7.08, -9.17, 21.77], [-9.59, -7.88, 21.77], [-9.67, -10.77, 21.99], [-7.16, -6.28, 21.99], [-6.3, -10.35, 22.86], [-8.8, -6.69, 22.83], [-7.91, -10.7, 24.13], [-5.39, -6.34, 24.12], [-5.49, -9.23, 24.27], [-8.01, -7.81, 24.26], [-8.88, -9.67, 25.44], [-6.36, -7.45, 25.33], [-7.41, -8.95, 26.4], [-9.88, -8.13, 26.44], [-9.48, -10.83, 26.67], [-6.92, -6.35, 26.66], [-8.65, -6.94, 27.34], [-11.04, -7.23, 7.12], [-11.85, -8.94, 7.46], [-4.35, -7.94, 7.64], [-4.96, -11.06, 7.68], [-12.38, -6.05, 7.74], [-11.34, -10.18, 8.63], [-3.79, -6.71, 8.8], [-12.99, -10.56, 9.86], [-10.47, -6.41, 9.94], [-10.43, -9.22, 10.08], [-12.92, -7.81, 10.12], [-13.81, -9.56, 11.31], [-11.29, -7.48, 11.32], [-12.18, -9.13, 12.22], [-4.65, -7.93, 12.22], [-14.6, -10.72, 12.45], [-12.09, -6.33, 12.45], [-11.28, -10.43, 13.57], [-3.76, -6.62, 13.57], [-10.47, -6.33, 14.69], [-12.98, -10.72, 14.69], [-12.9, -7.93, 14.91], [-10.39, -9.13, 14.91], [-11.27, -7.48, 15.82], [-13.78, -9.57, 15.82], [-4.61, -7.82, 17.02], [-12.13, -9.23, 17.02], [-12.13, -6.39, 17.19], [-14.64, -10.67, 17.19], [-3.75, -6.73, 18.39], [-11.27, -10.32, 18.39], [-10.39, -6.28, 19.3], [-12.9, -10.77, 19.3], [-12.98, -7.88, 19.53], [-10.47, -9.17, 19.53], [-13.79, -9.46, 20.65], [-11.28, -7.59, 20.65], [-12.09, -9.17, 21.77], [-4.57, -7.88, 21.77], [-14.68, -10.77, 21.99], [-12.18, -6.28, 21.99], [-11.31, -10.36, 22.84], [-3.78, -6.69, 22.84], [-12.92, -10.71, 24.13], [-10.42, -6.36, 24.1], [-10.51, -9.25, 24.29], [-13.01, -7.83, 24.26], [-13.87, -9.63, 25.4], [-11.34, -7.49, 25.32], [-12.45, -8.92, 26.46], [-4.89, -8.11, 26.42], [-14.53, -10.79, 26.62], [-11.92, -6.34, 26.59], [-3.54, -7.06, 27.32], [-6.94, -2.86, 38.75], [-4.91, -0.45, 38.96], [-4.0, -4.23, 38.24], [-1.97, -1.77, 37.98], [-4.06, -1.86, 36.07], [-7.05, -3.17, 35.73], [-11.16, -10.72, 35.15], [-4.12, -4.43, 34.92], [-6.01, -4.7, 32.78], [-4.1, -2.07, 32.78], [-8.06, -2.08, 32.42], [-11.23, -10.93, 31.74], [-3.48, -3.19, 30.07], [-6.03, -5.47, 29.03], [-6.26, -2.18, 28.96], [-8.99, -3.09, 29.9], [-11.96, -6.65, 38.75], [-9.92, -4.24, 38.96], [-9.01, -8.02, 38.24], [-6.98, -5.56, 37.98], [-9.07, -5.65, 36.07], [-12.06, -6.96, 35.73], [-11.16, -3.14, 35.15], [-9.13, -8.22, 34.92], [-11.1, -8.42, 32.91], [-9.04, -5.83, 32.41], [-3.13, -5.83, 32.02], [-11.09, -3.5, 31.85], [-8.3, -7.41, 29.9], [-11.06, -9.45, 28.64], [-11.24, -4.74, 28.47], [-3.91, -7.67, 29.86], [-6.94, -10.44, 38.75], [-4.91, -8.03, 38.96], [-9.01, -0.44, 38.24], [-12.0, -9.35, 37.98], [-14.09, -9.44, 36.07], [-7.05, -10.75, 35.73], [-6.14, -6.93, 35.15], [-9.13, -0.64, 34.92], [-1.11, -0.8, 33.04], [-14.09, -9.61, 32.54], [-8.3, -9.56, 32.06], [-6.07, -7.29, 31.66], [-8.33, -0.12, 30.01], [-1.24, -1.17, 30.08], [-6.02, -9.51, 28.4], [-4.22, -0.39, 30.05]], "relaxed_positions_A": [[-6.03, -1.54, 7.12], [-6.83, -3.25, 7.46], [-9.36, -2.26, 7.64], [-9.98, -5.38, 7.68], [-7.37, -0.36, 7.74], [-6.32, -4.49, 8.63], [-8.81, -1.03, 8.8], [-7.97, -4.88, 9.86], [-5.46, -0.72, 9.94], [-5.41, -3.53, 10.08], [-7.9, -2.12, 10.12], [-8.8, -3.88, 11.31], [-6.28, -1.8, 11.32], [-7.16, -3.44, 12.22], [-9.67, -2.24, 12.22], [-9.59, -5.04, 12.45], [-7.08, -0.64, 12.45], [-6.27, -4.75, 13.57], [-8.78, -0.94, 13.57], [-5.46, -0.64, 14.69], [-7.96, -5.04, 14.69], [-7.88, -2.24, 14.91], [-5.37, -3.44, 14.91], [-6.26, -1.79, 15.82], [-8.77, -3.89, 15.82], [-9.63, -2.14, 17.02], [-7.12, -3.54, 17.02], [-7.12, -0.7, 17.19], [-9.63, -4.98, 17.19], [-8.77, -1.05, 18.39], [-6.26, -4.64, 18.39], [-5.37, -0.6, 19.3], [-7.88, -5.08, 19.3], [-7.96, -2.2, 19.53], [-5.46, -3.49, 19.53], [-8.78, -3.78, 20.65], [-6.27, -1.9, 20.65], [-7.08, -3.49, 21.77], [-9.59, -2.2, 21.77], [-9.67, -5.08, 21.99], [-7.16, -0.6, 21.99], [-6.28, -4.62, 22.92], [-8.79, -1.06, 22.92], [-7.88, -5.0, 24.13], [-5.38, -0.69, 24.14], [-5.42, -3.57, 24.33], [-7.91, -2.14, 24.28], [-8.74, -3.95, 25.55], [-6.3, -1.79, 25.47], [-7.18, -3.41, 26.44], [-9.7, -2.36, 26.42], [-9.4, -5.17, 26.69], [-7.04, -0.77, 26.78], [-8.89, -0.98, 27.62], [-1.02, -1.54, 7.12], [-1.82, -3.25, 7.46], [-4.35, -2.26, 7.64], [-4.96, -5.38, 7.68], [-2.35, -0.36, 7.74], [-11.34, -4.49, 8.63], [-3.79, -1.03, 8.8], [-2.96, -4.88, 9.86], [-0.44, -0.72, 9.94], [-10.43, -3.53, 10.08], [-2.89, -2.12, 10.12], [-3.78, -3.88, 11.31], [-1.26, -1.8, 11.32], [-2.15, -3.44, 12.22], [-4.65, -2.24, 12.22], [-4.57, -5.04, 12.45], [-2.07, -0.64, 12.45], [-11.28, -4.75, 13.57], [-3.76, -0.94, 13.57], [-0.44, -0.64, 14.69], [-2.95, -5.04, 14.69], [-2.87, -2.24, 14.91], [-10.39, -3.44, 14.91], [-1.24, -1.79, 15.82], [-3.75, -3.89, 15.82], [-4.61, -2.14, 17.02], [-2.1, -3.54, 17.02], [-2.1, -0.7, 17.19], [-4.61, -4.98, 17.19], [-3.75, -1.05, 18.39], [-11.27, -4.64, 18.39], [-0.36, -0.6, 19.3], [-2.87, -5.08, 19.3], [-2.95, -2.2, 19.53], [-10.47, -3.49, 19.53], [-3.76, -3.78, 20.65], [-1.25, -1.9, 20.65], [-2.07, -3.49, 21.77], [-4.57, -2.2, 21.77], [-4.65, -5.08, 21.99], [-2.15, -0.6, 21.99], [-11.3, -4.62, 22.94], [-3.76, -1.07, 22.92], [-2.9, -4.99, 24.15], [-0.38, -0.71, 24.12], [-10.42, -3.57, 24.3], [-2.91, -2.12, 24.29], [-3.81, -3.99, 25.58], [-1.27, -1.81, 25.47], [-2.22, -3.38, 26.4], [-4.71, -2.32, 26.49], [-4.34, -5.19, 26.82], [-1.84, -0.72, 26.8], [-3.59, -1.01, 27.6], [-6.03, -7.23, 7.12], [-6.83, -8.94, 7.46], [-9.36, -7.94, 7.64], [-9.98, -11.06, 7.68], [-7.37, -6.05, 7.74], [-6.32, -10.18, 8.63], [-8.81, -6.71, 8.8], [-7.97, -10.56, 9.86], [-5.46, -6.41, 9.94], [-5.41, -9.22, 10.08], [-7.9, -7.81, 10.12], [-8.8, -9.56, 11.31], [-6.28, -7.48, 11.32], [-7.16, -9.13, 12.22], [-9.67, -7.93, 12.22], [-9.59, -10.72, 12.45], [-7.08, -6.33, 12.45], [-6.27, -10.43, 13.57], [-8.78, -6.62, 13.57], [-5.46, -6.33, 14.69], [-7.96, -10.72, 14.69], [-7.88, -7.93, 14.91], [-5.37, -9.13, 14.91], [-6.26, -7.48, 15.82], [-8.77, -9.57, 15.82], [-9.63, -7.82, 17.02], [-7.12, -9.23, 17.02], [-7.12, -6.39, 17.19], [-9.63, -10.67, 17.19], [-8.77, -6.73, 18.39], [-6.26, -10.32, 18.39], [-5.37, -6.28, 19.3], [-7.88, -10.77, 19.3], [-7.96, -7.88, 19.53], [-5.46, -9.17, 19.53], [-8.78, -9.46, 20.65], [-6.27, -7.59, 20.65], [-7.08, -9.17, 21.77], [-9.59, -7.88, 21.77], [-9.67, -10.77, 21.99], [-7.16, -6.28, 21.99], [-6.28, -10.33, 22.89], [-8.79, -6.7, 22.87], [-7.91, -10.71, 24.11], [-5.39, -6.36, 24.12], [-5.45, -9.23, 24.25], [-7.97, -7.8, 24.26], [-8.85, -9.67, 25.47], [-6.35, -7.47, 25.39], [-7.29, -9.06, 26.32], [-9.77, -8.08, 26.42], [-9.47, -10.83, 26.69], [-6.95, -6.42, 26.73], [-8.71, -6.84, 27.53], [-11.04, -7.23, 7.12], [-11.85, -8.94, 7.46], [-4.35, -7.94, 7.64], [-4.96, -11.06, 7.68], [-12.38, -6.05, 7.74], [-11.34, -10.18, 8.63], [-3.79, -6.71, 8.8], [-12.99, -10.56, 9.86], [-10.47, -6.41, 9.94], [-10.43, -9.22, 10.08], [-12.92, -7.81, 10.12], [-13.81, -9.56, 11.31], [-11.29, -7.48, 11.32], [-12.18, -9.13, 12.22], [-4.65, -7.93, 12.22], [-14.6, -10.72, 12.45], [-12.09, -6.33, 12.45], [-11.28, -10.43, 13.57], [-3.76, -6.62, 13.57], [-10.47, -6.33, 14.69], [-12.98, -10.72, 14.69], [-12.9, -7.93, 14.91], [-10.39, -9.13, 14.91], [-11.27, -7.48, 15.82], [-13.78, -9.57, 15.82], [-4.61, -7.82, 17.02], [-12.13, -9.23, 17.02], [-12.13, -6.39, 17.19], [-14.64, -10.67, 17.19], [-3.75, -6.73, 18.39], [-11.27, -10.32, 18.39], [-10.39, -6.28, 19.3], [-12.9, -10.77, 19.3], [-12.98, -7.88, 19.53], [-10.47, -9.17, 19.53], [-13.79, -9.46, 20.65], [-11.28, -7.59, 20.65], [-12.09, -9.17, 21.77], [-4.57, -7.88, 21.77], [-14.68, -10.77, 21.99], [-12.18, -6.28, 21.99], [-11.3, -10.35, 22.87], [-3.77, -6.71, 22.88], [-12.91, -10.71, 24.11], [-10.42, -6.37, 24.1], [-10.48, -9.26, 24.29], [-12.97, -7.82, 24.26], [-13.82, -9.62, 25.44], [-11.31, -7.5, 25.39], [-12.33, -9.01, 26.43], [-4.79, -8.07, 26.4], [-14.52, -10.78, 26.61], [-11.92, -6.39, 26.68], [-3.58, -6.99, 27.49], [-6.92, -2.93, 38.9], [-4.89, -0.52, 39.11], [-3.98, -4.3, 38.39], [-1.95, -1.84, 38.13], [-4.04, -1.94, 36.22], [-7.03, -3.24, 35.88], [-11.14, -10.79, 35.3], [-4.1, -4.5, 35.07], [-6.01, -4.75, 32.94], [-4.1, -2.14, 32.9], [-8.05, -2.07, 32.45], [-11.21, -10.94, 31.83], [-3.5, -3.16, 30.1], [-6.04, -5.43, 29.18], [-6.27, -2.1, 29.0], [-8.99, -3.08, 29.86], [-11.94, -6.72, 38.9], [-9.9, -4.31, 39.11], [-8.99, -8.09, 38.39], [-6.96, -5.63, 38.13], [-9.06, -5.73, 36.22], [-12.04, -7.03, 35.88], [-11.14, -3.21, 35.3], [-9.11, -8.29, 35.07], [-11.11, -8.43, 33.04], [-9.04, -5.88, 32.5], [-3.08, -5.87, 32.06], [-11.04, -3.52, 31.95], [-8.17, -7.52, 29.97], [-11.02, -9.41, 28.76], [-11.27, -4.6, 28.51], [-3.99, -7.82, 29.92], [-6.92, -10.51, 38.9], [-4.89, -8.1, 39.11], [-8.99, -0.51, 38.39], [-11.98, -9.42, 38.13], [-14.07, -9.51, 36.22], [-7.03, -10.82, 35.88], [-6.12, -7.0, 35.3], [-9.11, -0.71, 35.07], [-1.12, -0.8, 33.24], [-14.08, -9.63, 32.76], [-8.27, -9.62, 32.25], [-6.05, -7.3, 31.78], [-8.36, 0.08, 30.05], [-1.22, -1.1, 30.35], [-6.03, -9.53, 28.46], [-4.2, -0.38, 30.12]], "largest_force_eV_per_A": 0.038}, "notes_on_the_results": {"warnings": ["MgNb₂O₆'s bare levels, and so the dipole, are those of its partly filled plane, and may be far from a real surface's. So may the line-up, where the crystals hardly bond.", "The joined cell has rearranged, moving an atom of Pd in BaPd by 2.5 Å, and another search could end elsewhere.", "Alone, the slab of BaPd has rearranged, moving an atom of Pd by 2.2 Å, much as in the joined cell. Its bare levels are that slab's, and the work is measured against it."]}, "run_times": ["structure search with the learned potential PET-MAD and D3 (264 atoms): 932 s on 16 vCPUs (AMD EPYC).", "r²SCAN+rVV10 potentials and edges of a bulk crystal in our DFT code (36 atoms): 7 s on 16 vCPUs (AMD EPYC).", "HSE06 band edges of a bulk crystal in our DFT code (36 atoms): 15 s on 60 vCPUs (AMD EPYC).", "r²SCAN+rVV10 relaxation of a slab in our DFT code, 3 runs (48 to 264 atoms): 84 to 2,342 s each on 16 vCPUs (Intel Xeon).", "r²SCAN+rVV10 single point of a slab in our DFT code, 2 runs (216 to 264 atoms): 239 to 585 s each on 60 vCPUs (Intel Xeon).", "r²SCAN+rVV10 single point of a slab in our DFT code (48 atoms): 176 s on 16 vCPUs (Intel Xeon)."]}